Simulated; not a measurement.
{"series": "Paramagnetic pairs with an interstitial H in β-Ga₂O₃, at the charge +1", "what_changes": "its partner (a small v is a vacancy)", "about": "These values are gathered from the members' own records, and the series may have further members that aren't given here. A pair of members is compared in the methods that have both. The methods disagree on it if two put it in opposite orders, each by more than any stated margin, and it's otherwise too close to tell if one is within that margin. Signs are counted likewise. A percentage is null where the mean size is within the margin. Agreement between methods doesn't show that they're right.", "quantities": [{"quantity": "the principal hyperfine coupling of ⁶⁹Ga, for the shell and along the axis where it's largest in HSE06, in MHz", "methods_and_checks": ["These are calculated by DFT in VASP, in HSE06, a dielectric-dependent PBE0, r²SCAN and PBEsol, all at HSE06's static structure, with no spin–orbit coupling. Even in the hybrids, a small isotropic part can be off by tens of per cent or more for that reason, as each record's tests on radicals show. Each cell has one k-point. For the same spin density a coupling goes as 1/S. Against measured couplings, HSE06's median error in size was 7% for nuclei other than transition-metal guests' own, which passed our check, and 39% for those, which missed it: d³ and d⁵ ions were too small, and the d⁷ and d⁸ ions of Co, Ni and Cu too large."], "members": [{"member": "Be_Ga, S = 1/2", "note": "on site 1 of Ga's 2 kinds (4 O at a mean 1.84 Å in the crystal)", "HSE06": -68.7, "DD-PBE0": -68.7, "r²SCAN": -70.6, "PBEsol": -60.1}, {"member": "Ca_Ga, S = 1/2", "note": "on site 2 of Ga's 2 kinds (6 O at a mean 2.00 Å in the crystal)", "HSE06": -75.4, "DD-PBE0": -74.9, "r²SCAN": -75.7, "PBEsol": -57.5}, {"member": "Fe_Ga, S = 5/2", "note": "on site 2 of Ga's 2 kinds (6 O at a mean 2.00 Å in the crystal)", "HSE06": 7.53, "DD-PBE0": 7.39, "r²SCAN": 9.14, "PBEsol": 12.1}, {"member": "Li_Ga, S = 1", "note": "on site 1 of Ga's 2 kinds (4 O at a mean 1.84 Å in the crystal)", "HSE06": -39.4, "DD-PBE0": -39.2, "r²SCAN": -40.3, "PBEsol": -35.6}, {"member": "Mg_Ga, S = 1/2", "note": "on site 2 of Ga's 2 kinds (6 O at a mean 2.00 Å in the crystal)", "HSE06": -79.9, "DD-PBE0": -79.4, "r²SCAN": -80.6, "PBEsol": -62.4}, {"member": "N_O, S = 1/2", "note": "on site 3 of O's 3 kinds (3 Ga at a mean 1.87 Å in the crystal); never the lowest charge", "HSE06": -143.0, "DD-PBE0": -144.0, "r²SCAN": -150.0, "PBEsol": -132.0}, {"member": "Ti_Ga, S = 1/2", "note": "on site 2 of Ga's 2 kinds (6 O at a mean 2.00 Å in the crystal); the PAW file's error in its metal's a is large. In PBEsol this coupling differs between the one k-point and a mesh by 22% of the larger.", "HSE06": 129.0, "DD-PBE0": 125.0, "r²SCAN": 200.0, "PBEsol": 306.0}, {"member": "Zn_Ga, S = 1/2", "note": "on site 1 of Ga's 2 kinds (4 O at a mean 1.84 Å in the crystal)", "HSE06": -67.2, "DD-PBE0": -67.1, "r²SCAN": -68.1, "PBEsol": -56.3}], "agreement": {"margin": 1.0, "all methods": {"on_each_member's_sign": {"agree": 8, "disagree": 0}, "on_each_pair's_order": {"agree": 27, "disagree": 1}}, "DD-PBE0 against HSE06": {"on_each_member's_sign": {"agree": 8, "disagree": 0}, "on_each_pair's_order": {"agree": 28, "disagree": 0}, "mean_difference": -0.48, "mean_absolute_difference_as_percent_of_the_mean_size": 1.1, "mean_absolute_difference_in_changes_between_members_as_percent_of_their_mean_size": 1.6}, "r²SCAN against HSE06": {"on_each_member's_sign": {"agree": 8, "disagree": 0}, "on_each_pair's_order": {"agree": 28, "disagree": 0}, "mean_difference": 7.61, "mean_absolute_difference_as_percent_of_the_mean_size": 13.8, "mean_absolute_difference_in_changes_between_members_as_percent_of_their_mean_size": 23.1}, "PBEsol against HSE06": {"on_each_member's_sign": {"agree": 8, "disagree": 0}, "on_each_pair's_order": {"agree": 27, "disagree": 1}, "mean_difference": 31.4, "mean_absolute_difference_as_percent_of_the_mean_size": 41.2, "mean_absolute_difference_in_changes_between_members_as_percent_of_their_mean_size": 53.3}}}, {"quantity": "the principal hyperfine coupling of ¹⁷O, for the shell and along the axis where it's largest in HSE06, in MHz", "methods_and_checks": ["These are calculated by DFT in VASP, in HSE06, a dielectric-dependent PBE0, r²SCAN and PBEsol, all at HSE06's static structure, with no spin–orbit coupling. Even in the hybrids, a small isotropic part can be off by tens of per cent or more for that reason, as each record's tests on radicals show. Each cell has one k-point. For the same spin density a coupling goes as 1/S. Against measured couplings, HSE06's median error in size was 7% for nuclei other than transition-metal guests' own, which passed our check, and 39% for those, which missed it: d³ and d⁵ ions were too small, and the d⁷ and d⁸ ions of Co, Ni and Cu too large."], "members": [{"member": "Be_Ga, S = 1/2", "note": "on site 1 of Ga's 2 kinds (4 O at a mean 1.84 Å in the crystal)", "HSE06": -297.0, "DD-PBE0": -302.0, "r²SCAN": -300.0, "PBEsol": -199.0}, {"member": "Ca_Ga, S = 1/2", "note": "on site 2 of Ga's 2 kinds (6 O at a mean 2.00 Å in the crystal)", "HSE06": -307.0, "DD-PBE0": -312.0, "r²SCAN": -304.0, "PBEsol": -177.0}, {"member": "Fe_Ga, S = 5/2", "note": "on site 2 of Ga's 2 kinds (6 O at a mean 2.00 Å in the crystal)", "HSE06": -18.7, "DD-PBE0": -18.6, "r²SCAN": -20.8, "PBEsol": -18.2}, {"member": "Li_Ga, S = 1", "note": "on site 1 of Ga's 2 kinds (4 O at a mean 1.84 Å in the crystal)", "HSE06": -154.0, "DD-PBE0": -156.0, "r²SCAN": -164.0, "PBEsol": -111.0}, {"member": "Mg_Ga, S = 1/2", "note": "on site 2 of Ga's 2 kinds (6 O at a mean 2.00 Å in the crystal)", "HSE06": -312.0, "DD-PBE0": -316.0, "r²SCAN": -313.0, "PBEsol": -179.0}, {"member": "N_O, S = 1/2", "note": "on site 3 of O's 3 kinds (3 Ga at a mean 1.87 Å in the crystal); never the lowest charge", "HSE06": -38.7, "DD-PBE0": -38.5, "r²SCAN": -44.8, "PBEsol": -45.4}, {"member": "Ti_Ga, S = 1/2", "note": "on site 2 of Ga's 2 kinds (6 O at a mean 2.00 Å in the crystal); the PAW file's error in its metal's a is large. In PBEsol this coupling differs between the one k-point and a mesh by 18% of the larger.", "HSE06": 8.84, "DD-PBE0": 8.71, "r²SCAN": 5.68, "PBEsol": 5.56}, {"member": "Zn_Ga, S = 1/2", "note": "on site 1 of Ga's 2 kinds (4 O at a mean 1.84 Å in the crystal)", "HSE06": -296.0, "DD-PBE0": -302.0, "r²SCAN": -295.0, "PBEsol": -196.0}], "agreement": {"margin": 1.0, "all methods": {"on_each_member's_sign": {"agree": 8, "disagree": 0}, "on_each_pair's_order": {"agree": 23, "disagree": 4, "too_close_to_tell": 1}}, "DD-PBE0 against HSE06": {"on_each_member's_sign": {"agree": 8, "disagree": 0}, "on_each_pair's_order": {"agree": 27, "disagree": 0, "too_close_to_tell": 1}, "mean_difference": -2.73, "mean_absolute_difference_as_percent_of_the_mean_size": 1.6, "mean_absolute_difference_in_changes_between_members_as_percent_of_their_mean_size": 1.9}, "r²SCAN against HSE06": {"on_each_member's_sign": {"agree": 8, "disagree": 0}, "on_each_pair's_order": {"agree": 27, "disagree": 0, "too_close_to_tell": 1}, "mean_difference": -2.67, "mean_absolute_difference_as_percent_of_the_mean_size": 2.0, "mean_absolute_difference_in_changes_between_members_as_percent_of_their_mean_size": 2.9}, "PBEsol against HSE06": {"on_each_member's_sign": {"agree": 8, "disagree": 0}, "on_each_pair's_order": {"agree": 23, "disagree": 4, "too_close_to_tell": 1}, "mean_difference": 61.8, "mean_absolute_difference_as_percent_of_the_mean_size": 35.9, "mean_absolute_difference_in_changes_between_members_as_percent_of_their_mean_size": 43.4}}}]}